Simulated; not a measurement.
{"formula": "Ba2AgAl3", "space_group": "Cm", "property": "orbital make-up of the electronic states", "method": {"name": "r²SCAN, with Löwdin's projections of the states", "program": "our DFT code", "known_error": "In our tests on 61 crystals, our DFT code and VASP agreed within 0.05 eV on a centre and 1 point on a share nine times in ten, but another choice of orbitals often changes a share by 10 to 60% of itself, and typically moves a centre by 0.1 eV, or by 0.3 for an early metal's d and 0.7 for a metal's p."}, "notes": ["Our DFT code projects the states on free atoms' orbitals, made orthogonal by Löwdin's method, and our own script averages over energy, so counts and shares are approximate.", "A shell's centre is the mean energy of the middle 80% of its filled states, over all its element's atoms, and its marks are the means around their 10% and 90% points. Its count includes its share of the bonds, so a formally empty shell has one too.", "Energies are from the Fermi level, and states are counted down to −12 eV, or −17 for Ba 5p and Al 3p. A shell may have gaps between its marks, so its centre is a mean and needn't be a level. Weight in a distant band can pull a mark far out, and the centre too.", "Densities of states are of both spins, and are converged to about 5%, except beside narrow peaks and in dips. Those at the Fermi level are averaged over about 0.1 eV, so beside a steep edge they take in its tail.", "The rest of the states lies in shells that aren't named, such as most elements' outer s, or in no orbital, as between the atoms. Most metals' empty p shells aren't projected on, so their neighbours' counts and shares take in part of that weight.", "The empty d shell of Ba is projected on for the shares, and not for the counts.", "The d shell of Ba is wide enough to take in part of the neighbours' states, so its weight at the Fermi level can be too high.", "These states are calculated without spin–orbit coupling, which would split Ba 5p."], "caution": "The crystal's structure or ground state is in some doubt; see the notes after the results.", "structure": {"cell": {"a": 11.986, "b": 4.542, "c": 8.205, "beta": 128.13}, "sites": [["Ba", "2a", 0, 0, 0], ["Ba", "2a", 0.1243, 0, 0.6773], ["Ag", "2a", 0.3363, 0, 0.4795], ["Al", "2a", 0.4262, 0, 0.2532], ["Al", "2a", 0.7088, 0, 0.4307], ["Al", "2a", 0.7824, 0, 0.1723]], "relaxed_in": "r²SCAN", "starting_structure": "a guess, made by putting other elements into a known structure and scaling its cell"}, "values": {"filled_shells": {"Ba 5p": {"electrons_per_atom": 6.0, "centre_eV": -14.01, "lower_mark_eV": -14.3, "upper_mark_eV": -13.8}, "Ag 4d": {"electrons_per_atom": 9.8, "centre_eV": -5.15, "lower_mark_eV": -5.8, "upper_mark_eV": -4.4}, "Al 3p": {"electrons_per_atom": 2.7, "centre_eV": -2.05, "lower_mark_eV": -6.2, "upper_mark_eV": -0.4}}, "states_at_the_fermi_level_per_eV_per_atom": 0.59, "mean_states_per_eV_per_atom_in_ranges_from_the_fermi_level": {"−1.5 to 0 eV": 0.61, "−0.3 to 0 eV": 0.58, "0 to 0.3 eV": 0.54, "0 to 1.5 eV": 0.48}, "shares_at_the_fermi_level_percent": {"Al 3p": 45, "Ba 5d": 42, "Ag 4d": 2, "the rest": 12}, "states_at_the_fermi_level_per_eV_per_atom_of_its_element": {"Ba 5d": 0.74, "Ag 4d": 0.07, "Al 3p": 0.53}}, "ground_state": {"method": "r²SCAN", "program": "our DFT code", "energy_above_hull_meV_per_atom": 46, "magnetic_order": "none"}, "notes_on_the_results": {"notes": ["Within 1.5 eV of the Fermi level the density of states, per eV and atom and averaged over about 0.1 eV, is highest (0.87) at −0.95 eV. It stays above half of that from −1.23 to +0.97 eV. Within 1.5 eV of the Fermi level it is lowest (0.26) at +1.30 eV.", "The remaining notes are on the crystal's structure and ground state.", "The crystal's relaxation moved far from the starting structure."]}, "run_times": {"this_property": ["Our DFT code, r²SCAN single point with density of states, 2 runs (6 atoms, 9×9×9 k-mesh, 16×16×16 k-mesh for the density of states): 68 to 80 s each on 16 vCPUs (AMD EPYC).", "Of these, the runs added for the analysis of the shells (methods run: r²SCAN) used 21 vCPU-minutes.", "Of these, the runs added for the analysis of the Fermi level (methods run: r²SCAN) used 18 vCPU-minutes.", "A calculation may also rest on runs that weren't added for it."]}}